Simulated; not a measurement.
{"formula": "BaSrB2O5", "space_group": "P2_1/c", "property": "Bader charges", "method": {"name": "r²SCAN, with Bader's analysis of the density", "program": "our DFT code", "known_error": "In our tests on over 100 crystals, our DFT code's and VASP's mean charges of an element differed by 0.01 e in the median, and by about 0.3 e at most, in perchlorates, where our DFT code's match a calculation with all the electrons."}, "notes": ["Sites are numbered by element in the order of the structure's list, and are given only where an element's atoms differ by 0.05 e or more.", "A Bader charge is not an oxidation state: in a salt it's usually smaller, and in an alloy it also counts how the atoms share the space.", "Our own script averages the atoms' charges, and gives any maximum of the density on a bond between two like atoms of a non-metal or metalloid to those atoms.", "The remaining notes are on the crystal's structure and ground state.", "The gap in r²SCAN is typically 20 to 30% too narrow, by our tests."], "values": {"mean_charges_e": {"Ba": 1.65, "Sr": 1.65, "B": 2.4, "O": -1.62}, "charges_of_unlike_sites_e": {"O1": -1.66, "O2": -1.61, "O3": -1.61, "O4": -1.61, "O5": -1.61, "O6": -1.61, "O7": -1.6, "O8": -1.61, "O9": -1.62, "O10": -1.66}, "mean_basin_volumes_Å3": {"Ba": 25.2, "Sr": 17.4, "B": 1.7, "O": 17.3}}, "structure": {"cell": {"a": 6.88, "b": 20.963, "c": 8.287, "beta": 117.54}, "sites": [["Ba", "4e", 0.0014, 0.221, 0.2571], ["Ba", "4e", 0.4715, 0.0353, 0.2347], ["Sr", "4e", 0.0252, 0.5815, 0.7906], ["Sr", "4e", 0.4854, 0.1636, 0.733], ["B", "4e", 0.1398, 0.0722, 0.3907], ["B", "4e", 0.1422, 0.5578, 0.4334], ["B", "4e", 0.3589, 0.6874, 0.1139], ["B", "4e", 0.3543, 0.1868, 0.0635], ["O", "4e", 0.0513, 0.0885, 0.1989], ["O", "4e", 0.1208, 0.1179, 0.4975], ["O", "4e", 0.2313, 0.5793, 0.6077], ["O", "4e", 0.2265, 0.5081, 0.38], ["O", "4e", 0.247, 0.0161, 0.4465], ["O", "4e", 0.2718, 0.7467, 0.0868], ["O", "4e", 0.2649, 0.2385, 0.1017], ["O", "4e", 0.2646, 0.1567, 0.9005], ["O", "4e", 0.3601, 0.6475, 0.9858], ["O", "4e", 0.4456, 0.6616, 0.2967]], "relaxed_in": "r²SCAN", "starting_structure": "a guess, made by putting other elements into another crystal's structure, and relaxing or resizing it with learned potentials"}, "ground_state": {"method": "r²SCAN", "program": "our DFT code", "energy_above_hull_meV_per_atom": 0, "magnetic_order": "none"}, "run_times": {"this_property": ["Our DFT code, r²SCAN single point with Bader charges (72 atoms, 48 k-points): 75 s on 16 vCPUs (AMD EPYC)."]}}